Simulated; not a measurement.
{"formula": "RaReN3", "space_group": "C2/c", "property": "orbital make-up of the electronic states", "method": {"name": "r²SCAN, with Löwdin's projections of the states", "program": "our DFT code", "known_error": "In our tests on 61 crystals, our DFT code and VASP agreed within 0.05 eV on a centre and 1 point on a share nine times in ten, but another choice of orbitals often changes a share by 10 to 60% of itself, and typically moves a centre by 0.1 eV, or by 0.3 for an early metal's d and 0.7 for a metal's p."}, "notes": ["Our DFT code projects the states on free atoms' orbitals, made orthogonal by Löwdin's method, and our own script averages over energy, so counts and shares are approximate.", "A shell's centre is the mean energy of the middle 80% of its filled states, over all its element's atoms, and its marks are the means around their 10% and 90% points. Its count includes its share of the bonds, so a formally empty shell has one too.", "What a shell has below the lowest energy that is counted, as in the 2s bands of N, O and F, is left out, so its count can be short.", "Energies are from the valence-band top, and states are counted down to −12 eV. A shell may have gaps between its marks, so its centre is a mean and needn't be a level. Weight in a distant band can pull a mark far out, and the centre too.", "The shares of the highest filled and the lowest empty state are means over any states that are degenerate with them. Those within 0.3 eV can differ, since a flatter band nearby can outweigh that state.", "The rest of the states lies in shells that aren't named, such as most elements' outer s, or in no orbital, as between the atoms. Most metals' empty p shells aren't projected on, so their neighbours' counts and shares take in part of that weight.", "The empty d shell of Ra is projected on for the shares, and not for the counts.", "The d shell of Ra is wide enough to take in part of the neighbours' states, so its weight in the filled states can be too high.", "These states are calculated without spin–orbit coupling, which would split Re 5d.", "The remaining notes are on the crystal's structure and ground state.", "Nearly all the compounds of Ra from which the hull is built are copies of like elements' compounds, so a missing competing phase is likelier than usual.", "The gap in r²SCAN is typically 20 to 30% too narrow, by our tests."], "structure": {"cell": {"a": 11.233, "b": 11.822, "c": 6.057, "beta": 99.55}, "sites": [["Ra", "4e", 0, 0.1034, 0.25], ["Ra", "4e", 0, 0.6707, 0.25], ["Re", "8f", 0.2141, 0.4187, 0.2645], ["N", "8f", 0.1298, 0.1057, 0.6902], ["N", "8f", 0.139, 0.2922, 0.1942], ["N", "8f", 0.1643, 0.4815, 0.5232]], "relaxed_in": "r²SCAN", "starting_structure": "a guess, made by putting other elements into another crystal's structure, with its cell estimated from like compounds, by learned potentials and a fit to DFT's volumes"}, "values": {"filled_shells": {"Re 5d": {"electrons_per_atom": 4.4, "centre_eV": -4.17, "lower_mark_eV": -5.7, "upper_mark_eV": -2.6}, "N 2p": {"electrons_per_atom": 4.2, "centre_eV": -2.4, "lower_mark_eV": -5.2, "upper_mark_eV": -0.4}}, "shares_within_0.3_eV_of_the_valence_band_top_percent": {"N 2p": 91, "Ra 6d": 3, "Re 5d": 1, "the rest": 4}, "shares_within_0.3_eV_of_the_conduction_band_bottom_percent": {"Re 5d": 48, "N 2p": 39, "Ra 6d": 5, "the rest": 7}, "shares_of_the_highest_filled_state_percent": {"N 2p": 93, "Ra 6d": 2, "Re 5d": 1, "the rest": 4}, "shares_of_the_lowest_empty_state_percent": {"Re 5d": 51, "N 2p": 36, "Ra 6d": 3, "the rest": 10}}, "ground_state": {"method": "r²SCAN", "program": "our DFT code", "energy_above_hull_meV_per_atom": 0, "magnetic_order": "none"}, "run_times": {"this_property": ["Our DFT code, r²SCAN single point with density of states, 2 runs (20 atoms, 45 k-points, 490-point k-mesh for the density of states): 70 to 80 s each on 16 vCPUs (Intel Xeon).", "Of these, the runs added for the analysis of the shells (methods run: r²SCAN) used 19 vCPU-minutes.", "Of these, the runs added for the analysis of the band edges (methods run: r²SCAN) used 21 vCPU-minutes.", "A calculation may also rest on runs that weren't added for it."]}}